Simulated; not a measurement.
{"series": "Thermal ALD on Ti₅Si₃(0001) with SiH2I2", "what_changes": "the metal's precursor", "about": "These values are gathered from the members' own records, and the series may have further members that aren't given here. A pair of members is compared in the methods that have both. The methods disagree on it if two put it in opposite orders, each by more than any stated margin, and it's otherwise too close to tell if one is within that margin. Signs are counted likewise. A percentage is null where the mean size is within the margin. Agreement between methods doesn't show that they're right.", "quantities": [{"quantity": "the lowest temperature at which the precursor by itself goes on depositing its metal, or a carbide, nitride, oxide or phosphide of it, in K", "methods_and_checks": ["Our own mean-field simulations of thermal ALD on one face of the film, every 25 °C from 50 to 650 °C, with rate constants from plane-wave DFT: rev-vdW-DF2's structures and vibrations, and each functional's single points. Doses are 10 Pa of the precursor for 2 s and 100 Pa of each co-reactant for 10 s. optB88-vdW is close kin to rev-vdW-DF2, and RPBE has no dispersion, which can give a molecule a false barrier to landing. The model has only the film's own surface and buries free carbon only where a quantity says so, so it can miss the decomposition that ends a real window. It assumes that by-products never return, so that an uphill cycle can run, that a dose of Si or B limits itself, and that just one layer of a compound film can react in a cycle, and mixes freely. It also assumes that H and a co-reactant's own species don't crowd the precursor's, though in DFT's layers they do. Many windows rest on that, so a note gives rev-vdW-DF2's value with shared crowding where it differs. Each cycle has its own list of steps, whose choice can change a carbon-bearing precursor's growth hundreds of times, and decide whether there is any. A full layer can jam, since a step's products need their whole size in it, which can give a false lack of growth. Growth can be very sensitive to those sizes: making one residue 7% smaller cut one cycle's a hundredfold, and giving fragments that differ only in H their own sizes, in place of one, moved some onsets by over 200 K, in several functionals alike. Growth counts as the film's where it's near its composition, the precursor doesn't go on depositing with its residues, and no one foreign solid stays favoured, with over one atom a nm² of its foreign elements on the face, through all the doses (in unlimited growth, the precursor's) of the last cycle, or of most of the last ones where they swing. One usually is after some dose, so a real film may be impure. Growth doesn't count as self-limited where a longer dose of the precursor, or of a co-reactant with Al or Zn, was found to raise the deposit steeply, to several layers. All four functionals put every checked deposition from a halide, a carbonyl or RuO4 too far uphill, by about half of its enthalpy's mean size, so a lack of growth, or etching, may be false even where they agree. This model missed our pass mark against published processes (70% of each outcome right, and temperatures within 50 K, better than guessing their median and 75% in order). So did an earlier version, whose cases guided its changes. It ran at its own doses, on flat faces, and is fitted to no case, but wasn't built blind to any. Growth counted, self-limited or not, at any temperature that the paper tried, unless one foreign solid stayed favoured. The figures are rev-vdW-DF2's. Its new cases are too few for a pass. Of 6 processes that grew the metal, it grew it in 3, but all of those are just old cases with one more dose. In 6 that grew an oxide or a nitride, it grew no metal, but nothing else either. For 7 precursors, its temperatures of decomposition were a mean 219 K from the published ones (42% of the absolute temperature; +162 K with its sign), or 120 K (23%; +40 K) if their carbon can become graphite, against 85 K for guessing their median. Many of the published ones are only upper bounds, and one is disputed. On the old cases, which are no test of the changes, it grew the metal in 19 of the 24 that did (RPBE in 4, and rev-vdW-DF2 in 2 if every adsorbate crowds every other), and wrongly in 3 of the 11 that didn't. It was off by 78 K (16%; +58 K) in 18 lowest reported temperatures of growth, against 47 K for guessing, and by 267 K (50%; +255 K) in 8 of decomposition, or 126 K (24%; +37 K) with graphite, against 86 K. Temperatures outside 50 to 650 °C count as those ends, and without graphite 9 of the 15 precursors didn't decompose below 650 °C. Most of the processes that grew the metal burn the ligands of Ru, Rh or Ir, and none confirms the model's growth from a chloride, or of a silicide or an aluminide. The model also missed our pass mark on published processes for Co, Cu, Ni, Pt, W and four nitrides, with no silicide or aluminide among them. They were listed beforehand, but the model was then changed after runs on closely related cycles, and a few weren't calculated. In rev-vdW-DF2 it grew the metal in 13 of 15 that did (7 if every adsorbate crowds every other, and 4 in RPBE), though two of those were only a Cu precursor's own decomposition. The count stayed at 13 until more of nitrogen's steps were added, which made it 14, but that came after these results had been seen, so the gain is no test. It grew the metal in just 2 of 12 more that had been set aside as poorer tests. It grew a conducting nitride in 2 of 10 that did, and only from 450 °C. Of 28 that gave an oxide, another nitride or nothing, it wrongly grew the conductor in 11 (4 with that crowding), and nothing in 14. With O₂ or O₃ as the only co-reactant, all 12 processes of Co, Cu, Ni and W really gave oxides, but it gave the metal in 7. It was off by a mean 122 K (23% of the absolute temperature; +89 K with its sign) in 11 lowest reported temperatures of growth, most of all on the nitrides, against 79 K for guessing their median. In 11 temperatures of decomposition, many only bounds and none on Cu or Ni, it was off by 264 K (51%; +264 K), or 135 K (26%; +84 K) with graphite, against 66 K. Those figures count as 650 °C the 2 that didn't grow below that, and the 7 that didn't decompose (1 with graphite)."], "members": [{"member": "Ti(C6H6)2", "note": "No temperature can be given in rev-vdW-DF2, r²SCAN+rVV10 and optB88-vdW. With shared crowding, 523 K. Any metal from the precursor by itself grows at this compound face's rates, though it would soon cover the face, so such growth may be false. The precursor's carbon has no sink in the model's main runs, so any that stays shuts the face, and limits the growth by assumption. A lack of deposition by the precursor alone, or a window's upper end, is therefore no sign that it's stable. In the other limit, if its carbon can also become graphite with no barrier, which may be too easy, the precursor alone still stops up to 650 °C in rev-vdW-DF2. Other residues, or fragments that don't reach bare C, can still shut the face, so that is no sign of stability either.", "RPBE": 398.0}, {"member": "Ti(CH3)2Cp2", "note": "No temperature can be given in rev-vdW-DF2, r²SCAN+rVV10, optB88-vdW and RPBE. The precursor's carbon has no sink in the model's main runs, so any that stays shuts the face, and limits the growth by assumption. A lack of deposition by the precursor alone, or a window's upper end, is therefore no sign that it's stable. In the other limit, if its carbon can also become graphite with no barrier, which may be too easy, the precursor alone still stops up to 650 °C in rev-vdW-DF2. Other residues, or fragments that don't reach bare C, can still shut the face, so that is no sign of stability either."}, {"member": "Ti(CH3)Cl3", "note": "With shared crowding, 548 K. Any metal from the precursor by itself grows at this compound face's rates, though it would soon cover the face, so such growth may be false. The precursor's carbon has no sink in the model's main runs, so any that stays shuts the face, and limits the growth by assumption. A lack of deposition by the precursor alone, or a window's upper end, is therefore no sign that it's stable. In the other limit, if its carbon can also become graphite with no barrier, which may be too easy, the precursor alone first goes on depositing at 425 °C in rev-vdW-DF2. Only bare C atoms and chains become graphite, so any other fragments can jam the face, and delay that by over 100 K. TiCl3 leaves as fast as its vapour pressure in the model allows at 200 °C in r²SCAN+rVV10. That rate is an upper bound, and the pressure can be several powers of ten off, so any etching, onset or end of growth there is unsure. Near or below the simulated amounts of C*, DFT's layers rebuild the face or react, so their saturation is unsure, and a real face may go on reacting.", "rev-vdW-DF2": 798.0, "r²SCAN+rVV10": 773.0, "optB88-vdW": 648.0, "RPBE": 598.0}, {"member": "Ti(CH3CH(CH3)O)4", "note": "No temperature can be given in rev-vdW-DF2, r²SCAN+rVV10, optB88-vdW and RPBE. The precursor's carbon has no sink in the model's main runs, so any that stays shuts the face, and limits the growth by assumption. A lack of deposition by the precursor alone, or a window's upper end, is therefore no sign that it's stable. In the other limit, if its carbon can also become graphite with no barrier, which may be too easy, the precursor alone still stops up to 650 °C in rev-vdW-DF2. Other residues, or fragments that don't reach bare C, can still shut the face, so that is no sign of stability either."}, {"member": "Ti(N(CH3)2)2Cl2", "note": "With shared crowding, 598 K. Any metal from the precursor by itself grows at this compound face's rates, though it would soon cover the face, so such growth may be false. The precursor's carbon has no sink in the model's main runs, so any that stays shuts the face, and limits the growth by assumption. A lack of deposition by the precursor alone, or a window's upper end, is therefore no sign that it's stable. In the other limit, if its carbon can also become graphite with no barrier, which may be too easy, the precursor alone first goes on depositing at 300 °C in rev-vdW-DF2. Only bare C atoms and chains become graphite, so any other fragments can jam the face, and delay that by over 100 K.", "rev-vdW-DF2": 573.0, "r²SCAN+rVV10": 623.0, "optB88-vdW": 598.0, "RPBE": 673.0}, {"member": "Ti(N(CH3)2)4", "note": "No temperature can be given in rev-vdW-DF2, r²SCAN+rVV10, optB88-vdW and RPBE. The precursor's carbon has no sink in the model's main runs, so any that stays shuts the face, and limits the growth by assumption. A lack of deposition by the precursor alone, or a window's upper end, is therefore no sign that it's stable. In the other limit, if its carbon can also become graphite with no barrier, which may be too easy, the precursor alone still stops up to 650 °C in rev-vdW-DF2. Other residues, or fragments that don't reach bare C, can still shut the face, so that is no sign of stability either."}, {"member": "TiCl4", "note": "None up to 923 K in rev-vdW-DF2, r²SCAN+rVV10, optB88-vdW and RPBE. In r²SCAN+rVV10 and RPBE it may lie at a temperature above 673 K whose equations couldn't be integrated."}, {"member": "TiCpCl3", "note": "No temperature can be given in rev-vdW-DF2, r²SCAN+rVV10, optB88-vdW and RPBE. The precursor's carbon has no sink in the model's main runs, so any that stays shuts the face, and limits the growth by assumption. A lack of deposition by the precursor alone, or a window's upper end, is therefore no sign that it's stable. In the other limit, if its carbon can also become graphite with no barrier, which may be too easy, the precursor alone still stops up to 650 °C in rev-vdW-DF2. Other residues, or fragments that don't reach bare C, can still shut the face, so that is no sign of stability either."}, {"member": "TiF4", "note": "None up to 923 K in rev-vdW-DF2, r²SCAN+rVV10, optB88-vdW and RPBE. TiF3 leaves as fast as its vapour pressure in the model allows at 375 to 400 °C in r²SCAN+rVV10; 325 to 350 °C in optB88-vdW. That rate is an upper bound, and the pressure can be several powers of ten off, so any etching, onset or end of growth there is unsure."}, {"member": "TiI4", "note": "None up to 923 K in rev-vdW-DF2, r²SCAN+rVV10, optB88-vdW and RPBE."}], "agreement": {"margin": 25.0, "all methods but RPBE": {"on_each_member's_sign": {"agree": 2, "disagree": 0}, "on_each_pair's_order": {"agree": 1, "disagree": 0}}, "all methods": {"on_each_member's_sign": {"agree": 2, "disagree": 0}, "on_each_pair's_order": {"agree": 0, "disagree": 1}}, "r²SCAN+rVV10 against rev-vdW-DF2": {"on_each_member's_sign": {"agree": 2, "disagree": 0}, "on_each_pair's_order": {"agree": 1, "disagree": 0}, "mean_difference": 12.5, "mean_absolute_difference_as_percent_of_the_mean_size": 5.5, "mean_absolute_difference_in_changes_between_members_as_percent_of_their_mean_size": 33.3}, "optB88-vdW against rev-vdW-DF2": {"on_each_member's_sign": {"agree": 2, "disagree": 0}, "on_each_pair's_order": {"agree": 1, "disagree": 0}, "mean_difference": -62.5, "mean_absolute_difference_as_percent_of_the_mean_size": 12.8, "mean_absolute_difference_in_changes_between_members_as_percent_of_their_mean_size": 77.8}, "RPBE against rev-vdW-DF2": {"on_each_member's_sign": {"agree": 2, "disagree": 0}, "on_each_pair's_order": {"agree": 0, "disagree": 1}, "mean_difference": -50.0, "mean_absolute_difference_as_percent_of_the_mean_size": 21.9, "mean_absolute_difference_in_changes_between_members_as_percent_of_their_mean_size": 133.3}}}, {"quantity": "the lowest temperature at which one dose of the precursor by itself leaves a C atom a nm² in broken ligands, in K", "methods_and_checks": ["Our own mean-field simulations of thermal ALD on one face of the film, every 25 °C from 50 to 650 °C, with rate constants from plane-wave DFT: rev-vdW-DF2's structures and vibrations, and each functional's single points. Doses are 10 Pa of the precursor for 2 s and 100 Pa of each co-reactant for 10 s. optB88-vdW is close kin to rev-vdW-DF2, and RPBE has no dispersion, which can give a molecule a false barrier to landing. The model has only the film's own surface and buries free carbon only where a quantity says so, so it can miss the decomposition that ends a real window. It assumes that by-products never return, so that an uphill cycle can run, that a dose of Si or B limits itself, and that just one layer of a compound film can react in a cycle, and mixes freely. It also assumes that H and a co-reactant's own species don't crowd the precursor's, though in DFT's layers they do. Many windows rest on that, so a note gives rev-vdW-DF2's value with shared crowding where it differs. Each cycle has its own list of steps, whose choice can change a carbon-bearing precursor's growth hundreds of times, and decide whether there is any. A full layer can jam, since a step's products need their whole size in it, which can give a false lack of growth. Growth can be very sensitive to those sizes: making one residue 7% smaller cut one cycle's a hundredfold, and giving fragments that differ only in H their own sizes, in place of one, moved some onsets by over 200 K, in several functionals alike. Growth counts as the film's where it's near its composition, the precursor doesn't go on depositing with its residues, and no one foreign solid stays favoured, with over one atom a nm² of its foreign elements on the face, through all the doses (in unlimited growth, the precursor's) of the last cycle, or of most of the last ones where they swing. One usually is after some dose, so a real film may be impure. Growth doesn't count as self-limited where a longer dose of the precursor, or of a co-reactant with Al or Zn, was found to raise the deposit steeply, to several layers. All four functionals put every checked deposition from a halide, a carbonyl or RuO4 too far uphill, by about half of its enthalpy's mean size, so a lack of growth, or etching, may be false even where they agree. This model missed our pass mark against published processes (70% of each outcome right, and temperatures within 50 K, better than guessing their median and 75% in order). So did an earlier version, whose cases guided its changes. It ran at its own doses, on flat faces, and is fitted to no case, but wasn't built blind to any. Growth counted, self-limited or not, at any temperature that the paper tried, unless one foreign solid stayed favoured. The figures are rev-vdW-DF2's. Its new cases are too few for a pass. Of 6 processes that grew the metal, it grew it in 3, but all of those are just old cases with one more dose. In 6 that grew an oxide or a nitride, it grew no metal, but nothing else either. For 7 precursors, its temperatures of decomposition were a mean 219 K from the published ones (42% of the absolute temperature; +162 K with its sign), or 120 K (23%; +40 K) if their carbon can become graphite, against 85 K for guessing their median. Many of the published ones are only upper bounds, and one is disputed. On the old cases, which are no test of the changes, it grew the metal in 19 of the 24 that did (RPBE in 4, and rev-vdW-DF2 in 2 if every adsorbate crowds every other), and wrongly in 3 of the 11 that didn't. It was off by 78 K (16%; +58 K) in 18 lowest reported temperatures of growth, against 47 K for guessing, and by 267 K (50%; +255 K) in 8 of decomposition, or 126 K (24%; +37 K) with graphite, against 86 K. Temperatures outside 50 to 650 °C count as those ends, and without graphite 9 of the 15 precursors didn't decompose below 650 °C. Most of the processes that grew the metal burn the ligands of Ru, Rh or Ir, and none confirms the model's growth from a chloride, or of a silicide or an aluminide. The model also missed our pass mark on published processes for Co, Cu, Ni, Pt, W and four nitrides, with no silicide or aluminide among them. They were listed beforehand, but the model was then changed after runs on closely related cycles, and a few weren't calculated. In rev-vdW-DF2 it grew the metal in 13 of 15 that did (7 if every adsorbate crowds every other, and 4 in RPBE), though two of those were only a Cu precursor's own decomposition. The count stayed at 13 until more of nitrogen's steps were added, which made it 14, but that came after these results had been seen, so the gain is no test. It grew the metal in just 2 of 12 more that had been set aside as poorer tests. It grew a conducting nitride in 2 of 10 that did, and only from 450 °C. Of 28 that gave an oxide, another nitride or nothing, it wrongly grew the conductor in 11 (4 with that crowding), and nothing in 14. With O₂ or O₃ as the only co-reactant, all 12 processes of Co, Cu, Ni and W really gave oxides, but it gave the metal in 7. It was off by a mean 122 K (23% of the absolute temperature; +89 K with its sign) in 11 lowest reported temperatures of growth, most of all on the nitrides, against 79 K for guessing their median. In 11 temperatures of decomposition, many only bounds and none on Cu or Ni, it was off by 264 K (51%; +264 K), or 135 K (26%; +84 K) with graphite, against 66 K. Those figures count as 650 °C the 2 that didn't grow below that, and the 7 that didn't decompose (1 with graphite)."], "members": [{"member": "Ti(C6H6)2", "note": "Perhaps lower in rev-vdW-DF2, r²SCAN+rVV10, optB88-vdW and RPBE. Any metal from the precursor by itself grows at this compound face's rates, though it would soon cover the face, so such growth may be false. The precursor's carbon has no sink in the model's main runs, so any that stays shuts the face, and limits the growth by assumption. A lack of deposition by the precursor alone, or a window's upper end, is therefore no sign that it's stable. In the other limit, if its carbon can also become graphite with no barrier, which may be too easy, the precursor alone still stops up to 650 °C in rev-vdW-DF2. Other residues, or fragments that don't reach bare C, can still shut the face, so that is no sign of stability either.", "rev-vdW-DF2": 323.0, "r²SCAN+rVV10": 323.0, "optB88-vdW": 323.0, "RPBE": 323.0}, {"member": "Ti(CH3)2Cp2", "note": "None up to 923 K in RPBE. Perhaps lower in rev-vdW-DF2, r²SCAN+rVV10 and optB88-vdW. With shared crowding, 348 K. The precursor's carbon has no sink in the model's main runs, so any that stays shuts the face, and limits the growth by assumption. A lack of deposition by the precursor alone, or a window's upper end, is therefore no sign that it's stable. In the other limit, if its carbon can also become graphite with no barrier, which may be too easy, the precursor alone still stops up to 650 °C in rev-vdW-DF2. Other residues, or fragments that don't reach bare C, can still shut the face, so that is no sign of stability either.", "rev-vdW-DF2": 323.0, "r²SCAN+rVV10": 323.0, "optB88-vdW": 323.0}, {"member": "Ti(CH3)Cl3", "note": "Perhaps lower in rev-vdW-DF2, r²SCAN+rVV10, optB88-vdW and RPBE. Any metal from the precursor by itself grows at this compound face's rates, though it would soon cover the face, so such growth may be false. The precursor's carbon has no sink in the model's main runs, so any that stays shuts the face, and limits the growth by assumption. A lack of deposition by the precursor alone, or a window's upper end, is therefore no sign that it's stable. In the other limit, if its carbon can also become graphite with no barrier, which may be too easy, the precursor alone first goes on depositing at 425 °C in rev-vdW-DF2. Only bare C atoms and chains become graphite, so any other fragments can jam the face, and delay that by over 100 K. TiCl3 leaves as fast as its vapour pressure in the model allows at 200 °C in r²SCAN+rVV10. That rate is an upper bound, and the pressure can be several powers of ten off, so any etching, onset or end of growth there is unsure. Near or below the simulated amounts of C*, DFT's layers rebuild the face or react, so their saturation is unsure, and a real face may go on reacting.", "rev-vdW-DF2": 323.0, "r²SCAN+rVV10": 323.0, "optB88-vdW": 323.0, "RPBE": 323.0}, {"member": "Ti(CH3CH(CH3)O)4", "note": "None up to 923 K in RPBE. Perhaps lower in rev-vdW-DF2, r²SCAN+rVV10 and optB88-vdW. The precursor's carbon has no sink in the model's main runs, so any that stays shuts the face, and limits the growth by assumption. A lack of deposition by the precursor alone, or a window's upper end, is therefore no sign that it's stable. In the other limit, if its carbon can also become graphite with no barrier, which may be too easy, the precursor alone still stops up to 650 °C in rev-vdW-DF2. Other residues, or fragments that don't reach bare C, can still shut the face, so that is no sign of stability either.", "rev-vdW-DF2": 323.0, "r²SCAN+rVV10": 323.0, "optB88-vdW": 323.0}, {"member": "Ti(N(CH3)2)2Cl2", "note": "Perhaps lower in rev-vdW-DF2, r²SCAN+rVV10, optB88-vdW and RPBE. Any metal from the precursor by itself grows at this compound face's rates, though it would soon cover the face, so such growth may be false. The precursor's carbon has no sink in the model's main runs, so any that stays shuts the face, and limits the growth by assumption. A lack of deposition by the precursor alone, or a window's upper end, is therefore no sign that it's stable. In the other limit, if its carbon can also become graphite with no barrier, which may be too easy, the precursor alone first goes on depositing at 300 °C in rev-vdW-DF2. Only bare C atoms and chains become graphite, so any other fragments can jam the face, and delay that by over 100 K.", "rev-vdW-DF2": 323.0, "r²SCAN+rVV10": 323.0, "optB88-vdW": 323.0, "RPBE": 323.0}, {"member": "Ti(N(CH3)2)4", "note": "None up to 923 K in RPBE. Perhaps lower in rev-vdW-DF2, r²SCAN+rVV10 and optB88-vdW. The precursor's carbon has no sink in the model's main runs, so any that stays shuts the face, and limits the growth by assumption. A lack of deposition by the precursor alone, or a window's upper end, is therefore no sign that it's stable. In the other limit, if its carbon can also become graphite with no barrier, which may be too easy, the precursor alone still stops up to 650 °C in rev-vdW-DF2. Other residues, or fragments that don't reach bare C, can still shut the face, so that is no sign of stability either.", "rev-vdW-DF2": 323.0, "r²SCAN+rVV10": 323.0, "optB88-vdW": 323.0}, {"member": "TiCpCl3", "note": "Perhaps lower in rev-vdW-DF2, r²SCAN+rVV10, optB88-vdW and RPBE. The precursor's carbon has no sink in the model's main runs, so any that stays shuts the face, and limits the growth by assumption. A lack of deposition by the precursor alone, or a window's upper end, is therefore no sign that it's stable. In the other limit, if its carbon can also become graphite with no barrier, which may be too easy, the precursor alone still stops up to 650 °C in rev-vdW-DF2. Other residues, or fragments that don't reach bare C, can still shut the face, so that is no sign of stability either.", "rev-vdW-DF2": 323.0, "r²SCAN+rVV10": 323.0, "optB88-vdW": 323.0, "RPBE": 323.0}], "agreement": {"margin": 25.0, "all methods but RPBE": {"on_each_member's_sign": {"agree": 7, "disagree": 0}, "on_each_pair's_order": {"agree": 0, "disagree": 0, "too_close_to_tell": 21}}, "all methods": {"on_each_member's_sign": {"agree": 7, "disagree": 0}, "on_each_pair's_order": {"agree": 0, "disagree": 0, "too_close_to_tell": 21}}, "r²SCAN+rVV10 against rev-vdW-DF2": {"on_each_member's_sign": {"agree": 7, "disagree": 0}, "on_each_pair's_order": {"agree": 0, "disagree": 0, "too_close_to_tell": 21}, "mean_difference": 0.0, "mean_absolute_difference_as_percent_of_the_mean_size": 0.0, "mean_absolute_difference_in_changes_between_members_as_percent_of_their_mean_size": null}, "optB88-vdW against rev-vdW-DF2": {"on_each_member's_sign": {"agree": 7, "disagree": 0}, "on_each_pair's_order": {"agree": 0, "disagree": 0, "too_close_to_tell": 21}, "mean_difference": 0.0, "mean_absolute_difference_as_percent_of_the_mean_size": 0.0, "mean_absolute_difference_in_changes_between_members_as_percent_of_their_mean_size": null}, "RPBE against rev-vdW-DF2": {"on_each_member's_sign": {"agree": 4, "disagree": 0}, "on_each_pair's_order": {"agree": 0, "disagree": 0, "too_close_to_tell": 6}, "mean_difference": 0.0, "mean_absolute_difference_as_percent_of_the_mean_size": 0.0, "mean_absolute_difference_in_changes_between_members_as_percent_of_their_mean_size": null}}}, {"quantity": "the lowest temperature at which the precursor by itself goes on depositing if its carbon can also become graphite with no barrier, in K", "methods_and_checks": ["Our own mean-field simulations of thermal ALD on one face of the film, every 25 °C from 50 to 650 °C, with rate constants from plane-wave DFT: rev-vdW-DF2's structures and vibrations, and each functional's single points. Doses are 10 Pa of the precursor for 2 s and 100 Pa of each co-reactant for 10 s. optB88-vdW is close kin to rev-vdW-DF2, and RPBE has no dispersion, which can give a molecule a false barrier to landing. The model has only the film's own surface and buries free carbon only where a quantity says so, so it can miss the decomposition that ends a real window. It assumes that by-products never return, so that an uphill cycle can run, that a dose of Si or B limits itself, and that just one layer of a compound film can react in a cycle, and mixes freely. It also assumes that H and a co-reactant's own species don't crowd the precursor's, though in DFT's layers they do. Many windows rest on that, so a note gives rev-vdW-DF2's value with shared crowding where it differs. Each cycle has its own list of steps, whose choice can change a carbon-bearing precursor's growth hundreds of times, and decide whether there is any. A full layer can jam, since a step's products need their whole size in it, which can give a false lack of growth. Growth can be very sensitive to those sizes: making one residue 7% smaller cut one cycle's a hundredfold, and giving fragments that differ only in H their own sizes, in place of one, moved some onsets by over 200 K, in several functionals alike. Growth counts as the film's where it's near its composition, the precursor doesn't go on depositing with its residues, and no one foreign solid stays favoured, with over one atom a nm² of its foreign elements on the face, through all the doses (in unlimited growth, the precursor's) of the last cycle, or of most of the last ones where they swing. One usually is after some dose, so a real film may be impure. Growth doesn't count as self-limited where a longer dose of the precursor, or of a co-reactant with Al or Zn, was found to raise the deposit steeply, to several layers. All four functionals put every checked deposition from a halide, a carbonyl or RuO4 too far uphill, by about half of its enthalpy's mean size, so a lack of growth, or etching, may be false even where they agree. This model missed our pass mark against published processes (70% of each outcome right, and temperatures within 50 K, better than guessing their median and 75% in order). So did an earlier version, whose cases guided its changes. It ran at its own doses, on flat faces, and is fitted to no case, but wasn't built blind to any. Growth counted, self-limited or not, at any temperature that the paper tried, unless one foreign solid stayed favoured. The figures are rev-vdW-DF2's. Its new cases are too few for a pass. Of 6 processes that grew the metal, it grew it in 3, but all of those are just old cases with one more dose. In 6 that grew an oxide or a nitride, it grew no metal, but nothing else either. For 7 precursors, its temperatures of decomposition were a mean 219 K from the published ones (42% of the absolute temperature; +162 K with its sign), or 120 K (23%; +40 K) if their carbon can become graphite, against 85 K for guessing their median. Many of the published ones are only upper bounds, and one is disputed. On the old cases, which are no test of the changes, it grew the metal in 19 of the 24 that did (RPBE in 4, and rev-vdW-DF2 in 2 if every adsorbate crowds every other), and wrongly in 3 of the 11 that didn't. It was off by 78 K (16%; +58 K) in 18 lowest reported temperatures of growth, against 47 K for guessing, and by 267 K (50%; +255 K) in 8 of decomposition, or 126 K (24%; +37 K) with graphite, against 86 K. Temperatures outside 50 to 650 °C count as those ends, and without graphite 9 of the 15 precursors didn't decompose below 650 °C. Most of the processes that grew the metal burn the ligands of Ru, Rh or Ir, and none confirms the model's growth from a chloride, or of a silicide or an aluminide. The model also missed our pass mark on published processes for Co, Cu, Ni, Pt, W and four nitrides, with no silicide or aluminide among them. They were listed beforehand, but the model was then changed after runs on closely related cycles, and a few weren't calculated. In rev-vdW-DF2 it grew the metal in 13 of 15 that did (7 if every adsorbate crowds every other, and 4 in RPBE), though two of those were only a Cu precursor's own decomposition. The count stayed at 13 until more of nitrogen's steps were added, which made it 14, but that came after these results had been seen, so the gain is no test. It grew the metal in just 2 of 12 more that had been set aside as poorer tests. It grew a conducting nitride in 2 of 10 that did, and only from 450 °C. Of 28 that gave an oxide, another nitride or nothing, it wrongly grew the conductor in 11 (4 with that crowding), and nothing in 14. With O₂ or O₃ as the only co-reactant, all 12 processes of Co, Cu, Ni and W really gave oxides, but it gave the metal in 7. It was off by a mean 122 K (23% of the absolute temperature; +89 K with its sign) in 11 lowest reported temperatures of growth, most of all on the nitrides, against 79 K for guessing their median. In 11 temperatures of decomposition, many only bounds and none on Cu or Ni, it was off by 264 K (51%; +264 K), or 135 K (26%; +84 K) with graphite, against 66 K. Those figures count as 650 °C the 2 that didn't grow below that, and the 7 that didn't decompose (1 with graphite)."], "members": [{"member": "Ti(C6H6)2", "note": "No temperature can be given in rev-vdW-DF2, r²SCAN+rVV10 and optB88-vdW. With shared crowding, 523 K. Any metal from the precursor by itself grows at this compound face's rates, though it would soon cover the face, so such growth may be false. The precursor's carbon has no sink in the model's main runs, so any that stays shuts the face, and limits the growth by assumption. A lack of deposition by the precursor alone, or a window's upper end, is therefore no sign that it's stable. In the other limit, if its carbon can also become graphite with no barrier, which may be too easy, the precursor alone still stops up to 650 °C in rev-vdW-DF2. Other residues, or fragments that don't reach bare C, can still shut the face, so that is no sign of stability either.", "RPBE": 398.0}, {"member": "Ti(CH3)2Cp2", "note": "No temperature can be given in rev-vdW-DF2, r²SCAN+rVV10, optB88-vdW and RPBE. The precursor's carbon has no sink in the model's main runs, so any that stays shuts the face, and limits the growth by assumption. A lack of deposition by the precursor alone, or a window's upper end, is therefore no sign that it's stable. In the other limit, if its carbon can also become graphite with no barrier, which may be too easy, the precursor alone still stops up to 650 °C in rev-vdW-DF2. Other residues, or fragments that don't reach bare C, can still shut the face, so that is no sign of stability either."}, {"member": "Ti(CH3)Cl3", "note": "With shared crowding, 548 K. Any metal from the precursor by itself grows at this compound face's rates, though it would soon cover the face, so such growth may be false. The precursor's carbon has no sink in the model's main runs, so any that stays shuts the face, and limits the growth by assumption. A lack of deposition by the precursor alone, or a window's upper end, is therefore no sign that it's stable. In the other limit, if its carbon can also become graphite with no barrier, which may be too easy, the precursor alone first goes on depositing at 425 °C in rev-vdW-DF2. Only bare C atoms and chains become graphite, so any other fragments can jam the face, and delay that by over 100 K. TiCl3 leaves as fast as its vapour pressure in the model allows at 200 °C in r²SCAN+rVV10. That rate is an upper bound, and the pressure can be several powers of ten off, so any etching, onset or end of growth there is unsure. Near or below the simulated amounts of C*, DFT's layers rebuild the face or react, so their saturation is unsure, and a real face may go on reacting.", "rev-vdW-DF2": 698.0, "r²SCAN+rVV10": 723.0, "optB88-vdW": 648.0, "RPBE": 598.0}, {"member": "Ti(CH3CH(CH3)O)4", "note": "No temperature can be given in rev-vdW-DF2, r²SCAN+rVV10, optB88-vdW and RPBE. The precursor's carbon has no sink in the model's main runs, so any that stays shuts the face, and limits the growth by assumption. A lack of deposition by the precursor alone, or a window's upper end, is therefore no sign that it's stable. In the other limit, if its carbon can also become graphite with no barrier, which may be too easy, the precursor alone still stops up to 650 °C in rev-vdW-DF2. Other residues, or fragments that don't reach bare C, can still shut the face, so that is no sign of stability either."}, {"member": "Ti(N(CH3)2)2Cl2", "note": "With shared crowding, 598 K. Any metal from the precursor by itself grows at this compound face's rates, though it would soon cover the face, so such growth may be false. The precursor's carbon has no sink in the model's main runs, so any that stays shuts the face, and limits the growth by assumption. A lack of deposition by the precursor alone, or a window's upper end, is therefore no sign that it's stable. In the other limit, if its carbon can also become graphite with no barrier, which may be too easy, the precursor alone first goes on depositing at 300 °C in rev-vdW-DF2. Only bare C atoms and chains become graphite, so any other fragments can jam the face, and delay that by over 100 K.", "rev-vdW-DF2": 573.0, "r²SCAN+rVV10": 623.0, "optB88-vdW": 598.0, "RPBE": 673.0}, {"member": "Ti(N(CH3)2)4", "note": "No temperature can be given in rev-vdW-DF2, r²SCAN+rVV10, optB88-vdW and RPBE. The precursor's carbon has no sink in the model's main runs, so any that stays shuts the face, and limits the growth by assumption. A lack of deposition by the precursor alone, or a window's upper end, is therefore no sign that it's stable. In the other limit, if its carbon can also become graphite with no barrier, which may be too easy, the precursor alone still stops up to 650 °C in rev-vdW-DF2. Other residues, or fragments that don't reach bare C, can still shut the face, so that is no sign of stability either."}, {"member": "TiCpCl3", "note": "No temperature can be given in rev-vdW-DF2, r²SCAN+rVV10, optB88-vdW and RPBE. The precursor's carbon has no sink in the model's main runs, so any that stays shuts the face, and limits the growth by assumption. A lack of deposition by the precursor alone, or a window's upper end, is therefore no sign that it's stable. In the other limit, if its carbon can also become graphite with no barrier, which may be too easy, the precursor alone still stops up to 650 °C in rev-vdW-DF2. Other residues, or fragments that don't reach bare C, can still shut the face, so that is no sign of stability either."}], "agreement": {"margin": 25.0, "all methods but RPBE": {"on_each_member's_sign": {"agree": 2, "disagree": 0}, "on_each_pair's_order": {"agree": 1, "disagree": 0}}, "all methods": {"on_each_member's_sign": {"agree": 2, "disagree": 0}, "on_each_pair's_order": {"agree": 0, "disagree": 1}}, "r²SCAN+rVV10 against rev-vdW-DF2": {"on_each_member's_sign": {"agree": 2, "disagree": 0}, "on_each_pair's_order": {"agree": 1, "disagree": 0}, "mean_difference": 37.5, "mean_absolute_difference_as_percent_of_the_mean_size": 5.9, "mean_absolute_difference_in_changes_between_members_as_percent_of_their_mean_size": 20.0}, "optB88-vdW against rev-vdW-DF2": {"on_each_member's_sign": {"agree": 2, "disagree": 0}, "on_each_pair's_order": {"agree": 1, "disagree": 0}, "mean_difference": -12.5, "mean_absolute_difference_as_percent_of_the_mean_size": 5.9, "mean_absolute_difference_in_changes_between_members_as_percent_of_their_mean_size": 60.0}, "RPBE against rev-vdW-DF2": {"on_each_member's_sign": {"agree": 2, "disagree": 0}, "on_each_pair's_order": {"agree": 0, "disagree": 1}, "mean_difference": 0.0, "mean_absolute_difference_as_percent_of_the_mean_size": 15.7, "mean_absolute_difference_in_changes_between_members_as_percent_of_their_mean_size": 160.0}}}, {"quantity": "the width of the film's window of self-limited growth up to 400 °C, in K (25 for each temperature in it)", "methods_and_checks": ["Our own mean-field simulations of thermal ALD on one face of the film, every 25 °C from 50 to 650 °C, with rate constants from plane-wave DFT: rev-vdW-DF2's structures and vibrations, and each functional's single points. Doses are 10 Pa of the precursor for 2 s and 100 Pa of each co-reactant for 10 s. optB88-vdW is close kin to rev-vdW-DF2, and RPBE has no dispersion, which can give a molecule a false barrier to landing. The model has only the film's own surface and buries free carbon only where a quantity says so, so it can miss the decomposition that ends a real window. It assumes that by-products never return, so that an uphill cycle can run, that a dose of Si or B limits itself, and that just one layer of a compound film can react in a cycle, and mixes freely. It also assumes that H and a co-reactant's own species don't crowd the precursor's, though in DFT's layers they do. Many windows rest on that, so a note gives rev-vdW-DF2's value with shared crowding where it differs. Each cycle has its own list of steps, whose choice can change a carbon-bearing precursor's growth hundreds of times, and decide whether there is any. A full layer can jam, since a step's products need their whole size in it, which can give a false lack of growth. Growth can be very sensitive to those sizes: making one residue 7% smaller cut one cycle's a hundredfold, and giving fragments that differ only in H their own sizes, in place of one, moved some onsets by over 200 K, in several functionals alike. Growth counts as the film's where it's near its composition, the precursor doesn't go on depositing with its residues, and no one foreign solid stays favoured, with over one atom a nm² of its foreign elements on the face, through all the doses (in unlimited growth, the precursor's) of the last cycle, or of most of the last ones where they swing. One usually is after some dose, so a real film may be impure. Growth doesn't count as self-limited where a longer dose of the precursor, or of a co-reactant with Al or Zn, was found to raise the deposit steeply, to several layers. All four functionals put every checked deposition from a halide, a carbonyl or RuO4 too far uphill, by about half of its enthalpy's mean size, so a lack of growth, or etching, may be false even where they agree. This model missed our pass mark against published processes (70% of each outcome right, and temperatures within 50 K, better than guessing their median and 75% in order). So did an earlier version, whose cases guided its changes. It ran at its own doses, on flat faces, and is fitted to no case, but wasn't built blind to any. Growth counted, self-limited or not, at any temperature that the paper tried, unless one foreign solid stayed favoured. The figures are rev-vdW-DF2's. Its new cases are too few for a pass. Of 6 processes that grew the metal, it grew it in 3, but all of those are just old cases with one more dose. In 6 that grew an oxide or a nitride, it grew no metal, but nothing else either. For 7 precursors, its temperatures of decomposition were a mean 219 K from the published ones (42% of the absolute temperature; +162 K with its sign), or 120 K (23%; +40 K) if their carbon can become graphite, against 85 K for guessing their median. Many of the published ones are only upper bounds, and one is disputed. On the old cases, which are no test of the changes, it grew the metal in 19 of the 24 that did (RPBE in 4, and rev-vdW-DF2 in 2 if every adsorbate crowds every other), and wrongly in 3 of the 11 that didn't. It was off by 78 K (16%; +58 K) in 18 lowest reported temperatures of growth, against 47 K for guessing, and by 267 K (50%; +255 K) in 8 of decomposition, or 126 K (24%; +37 K) with graphite, against 86 K. Temperatures outside 50 to 650 °C count as those ends, and without graphite 9 of the 15 precursors didn't decompose below 650 °C. Most of the processes that grew the metal burn the ligands of Ru, Rh or Ir, and none confirms the model's growth from a chloride, or of a silicide or an aluminide. The model also missed our pass mark on published processes for Co, Cu, Ni, Pt, W and four nitrides, with no silicide or aluminide among them. They were listed beforehand, but the model was then changed after runs on closely related cycles, and a few weren't calculated. In rev-vdW-DF2 it grew the metal in 13 of 15 that did (7 if every adsorbate crowds every other, and 4 in RPBE), though two of those were only a Cu precursor's own decomposition. The count stayed at 13 until more of nitrogen's steps were added, which made it 14, but that came after these results had been seen, so the gain is no test. It grew the metal in just 2 of 12 more that had been set aside as poorer tests. It grew a conducting nitride in 2 of 10 that did, and only from 450 °C. Of 28 that gave an oxide, another nitride or nothing, it wrongly grew the conductor in 11 (4 with that crowding), and nothing in 14. With O₂ or O₃ as the only co-reactant, all 12 processes of Co, Cu, Ni and W really gave oxides, but it gave the metal in 7. It was off by a mean 122 K (23% of the absolute temperature; +89 K with its sign) in 11 lowest reported temperatures of growth, most of all on the nitrides, against 79 K for guessing their median. In 11 temperatures of decomposition, many only bounds and none on Cu or Ni, it was off by 264 K (51%; +264 K), or 135 K (26%; +84 K) with graphite, against 66 K. Those figures count as 650 °C the 2 that didn't grow below that, and the 7 that didn't decompose (1 with graphite)."], "members": [{"member": "Ti(C6H6)2", "note": "Any metal from the precursor by itself grows at this compound face's rates, though it would soon cover the face, so such growth may be false. The precursor's carbon has no sink in the model's main runs, so any that stays shuts the face, and limits the growth by assumption. A lack of deposition by the precursor alone, or a window's upper end, is therefore no sign that it's stable. In the other limit, if its carbon can also become graphite with no barrier, which may be too easy, the precursor alone still stops up to 650 °C in rev-vdW-DF2. Other residues, or fragments that don't reach bare C, can still shut the face, so that is no sign of stability either. Up to 400 °C the film is etched as TiI4 (which is assumed to be as volatile as TiBr4) in only some functionals (300 to 350 °C in rev-vdW-DF2; 250 to 400 °C in optB88-vdW; 200 to 325 °C in RPBE), so that may be their error.", "rev-vdW-DF2": 0.0, "r²SCAN+rVV10": 0.0, "optB88-vdW": 0.0, "RPBE": 0.0}, {"member": "Ti(CH3)2Cp2", "note": "The precursor's carbon has no sink in the model's main runs, so any that stays shuts the face, and limits the growth by assumption. A lack of deposition by the precursor alone, or a window's upper end, is therefore no sign that it's stable. In the other limit, if its carbon can also become graphite with no barrier, which may be too easy, the precursor alone still stops up to 650 °C in rev-vdW-DF2. Other residues, or fragments that don't reach bare C, can still shut the face, so that is no sign of stability either. Up to 400 °C the film is etched as TiI4 (which is assumed to be as volatile as TiBr4) in only some functionals (300 to 350 °C in rev-vdW-DF2; 250 to 400 °C in optB88-vdW; 200 to 325 °C in RPBE), so that may be their error.", "rev-vdW-DF2": 0.0, "r²SCAN+rVV10": 0.0, "optB88-vdW": 0.0, "RPBE": 0.0}, {"member": "Ti(CH3)Cl3", "note": "Any metal from the precursor by itself grows at this compound face's rates, though it would soon cover the face, so such growth may be false. The precursor's carbon has no sink in the model's main runs, so any that stays shuts the face, and limits the growth by assumption. A lack of deposition by the precursor alone, or a window's upper end, is therefore no sign that it's stable. In the other limit, if its carbon can also become graphite with no barrier, which may be too easy, the precursor alone first goes on depositing at 425 °C in rev-vdW-DF2. Only bare C atoms and chains become graphite, so any other fragments can jam the face, and delay that by over 100 K. TiCl3 leaves as fast as its vapour pressure in the model allows at 200 °C in r²SCAN+rVV10. That rate is an upper bound, and the pressure can be several powers of ten off, so any etching, onset or end of growth there is unsure. Up to 400 °C the film is etched as TiI4 (which is assumed to be as volatile as TiBr4) in only some functionals (300 to 350 °C in rev-vdW-DF2; 250 to 400 °C in optB88-vdW; 225 to 325 °C in RPBE), so that may be their error. Near or below the simulated amounts of C*, DFT's layers rebuild the face or react, so their saturation is unsure, and a real face may go on reacting.", "rev-vdW-DF2": 0.0, "r²SCAN+rVV10": 0.0, "optB88-vdW": 0.0, "RPBE": 0.0}, {"member": "Ti(CH3CH(CH3)O)4", "note": "The precursor's carbon has no sink in the model's main runs, so any that stays shuts the face, and limits the growth by assumption. A lack of deposition by the precursor alone, or a window's upper end, is therefore no sign that it's stable. In the other limit, if its carbon can also become graphite with no barrier, which may be too easy, the precursor alone still stops up to 650 °C in rev-vdW-DF2. Other residues, or fragments that don't reach bare C, can still shut the face, so that is no sign of stability either. Up to 400 °C the film is etched as TiI4 (which is assumed to be as volatile as TiBr4) in only some functionals (300 to 350 °C in rev-vdW-DF2; 250 to 400 °C in optB88-vdW; 200 to 325 °C in RPBE), so that may be their error.", "rev-vdW-DF2": 0.0, "r²SCAN+rVV10": 0.0, "optB88-vdW": 0.0, "RPBE": 0.0}, {"member": "Ti(N(CH3)2)2Cl2", "note": "Any metal from the precursor by itself grows at this compound face's rates, though it would soon cover the face, so such growth may be false. The precursor's carbon has no sink in the model's main runs, so any that stays shuts the face, and limits the growth by assumption. A lack of deposition by the precursor alone, or a window's upper end, is therefore no sign that it's stable. In the other limit, if its carbon can also become graphite with no barrier, which may be too easy, the precursor alone first goes on depositing at 300 °C in rev-vdW-DF2. Only bare C atoms and chains become graphite, so any other fragments can jam the face, and delay that by over 100 K. Up to 400 °C the film is etched as TiI4 (which is assumed to be as volatile as TiBr4) in only some functionals (300 to 350 °C in rev-vdW-DF2; 250 to 400 °C in optB88-vdW; 200 to 325 °C in RPBE), so that may be their error.", "rev-vdW-DF2": 0.0, "r²SCAN+rVV10": 0.0, "optB88-vdW": 0.0, "RPBE": 0.0}, {"member": "Ti(N(CH3)2)4", "note": "The precursor's carbon has no sink in the model's main runs, so any that stays shuts the face, and limits the growth by assumption. A lack of deposition by the precursor alone, or a window's upper end, is therefore no sign that it's stable. In the other limit, if its carbon can also become graphite with no barrier, which may be too easy, the precursor alone still stops up to 650 °C in rev-vdW-DF2. Other residues, or fragments that don't reach bare C, can still shut the face, so that is no sign of stability either. Up to 400 °C the film is etched as TiI4 (which is assumed to be as volatile as TiBr4) in only some functionals (300 to 350 °C in rev-vdW-DF2; 250 to 400 °C in optB88-vdW; 200 to 325 °C in RPBE), so that may be their error.", "rev-vdW-DF2": 0.0, "r²SCAN+rVV10": 0.0, "optB88-vdW": 0.0, "RPBE": 0.0}, {"member": "TiCl4", "note": "TiCl3 leaves as fast as its vapour pressure in the model allows at 225 °C in optB88-vdW. That rate is an upper bound, and the pressure can be several powers of ten off, so any etching, onset or end of growth there is unsure. Up to 400 °C the film is etched as TiI4 (which is assumed to be as volatile as TiBr4) in only some functionals (250 to 300 and 350 to 400 °C in optB88-vdW; 200 to 300 °C in RPBE), so that may be their error. Up to 400 °C the film is etched as TiCl3 in only some functionals (325 to 400 °C in RPBE), so that may be their error.", "rev-vdW-DF2": 0.0, "r²SCAN+rVV10": 0.0, "optB88-vdW": 0.0, "RPBE": 0.0}, {"member": "TiCpCl3", "note": "The precursor's carbon has no sink in the model's main runs, so any that stays shuts the face, and limits the growth by assumption. A lack of deposition by the precursor alone, or a window's upper end, is therefore no sign that it's stable. In the other limit, if its carbon can also become graphite with no barrier, which may be too easy, the precursor alone still stops up to 650 °C in rev-vdW-DF2. Other residues, or fragments that don't reach bare C, can still shut the face, so that is no sign of stability either. Up to 400 °C the film is etched as TiI4 (which is assumed to be as volatile as TiBr4) in only some functionals (300 to 350 °C in rev-vdW-DF2; 250 to 400 °C in optB88-vdW; 200 to 325 °C in RPBE), so that may be their error.", "rev-vdW-DF2": 0.0, "r²SCAN+rVV10": 0.0, "optB88-vdW": 0.0, "RPBE": 0.0}, {"member": "TiF4", "note": "TiF3 leaves as fast as its vapour pressure in the model allows at 375 to 500 °C in r²SCAN+rVV10; 325 to 350 °C in optB88-vdW. That rate is an upper bound, and the pressure can be several powers of ten off, so any etching, onset or end of growth there is unsure. Up to 400 °C the film is etched as TiI4 (which is assumed to be as volatile as TiBr4) in only some functionals (225 to 250, 300 and 350 to 400 °C in optB88-vdW; 200 to 325 °C in RPBE), so that may be their error. In rev-vdW-DF2 at 375 to 400 °C a dose converts or removes nearly all of the main solid in the one layer within reach, so with a deeper reach it might go on.", "rev-vdW-DF2": 0.0, "r²SCAN+rVV10": 0.0, "optB88-vdW": 0.0, "RPBE": 0.0}, {"member": "TiI4", "note": "TiI3 (which is assumed to be as volatile as TiBr3) leaves as fast as its vapour pressure in the model allows at 200 °C in optB88-vdW. That rate is an upper bound, and the pressure can be several powers of ten off, so any etching, onset or end of growth there is unsure. At 275 °C in optB88-vdW the cycles don't settle, but swing, and their mean is given. Such swings need the model's uniform layer, and may not be real. Up to 400 °C the film is etched as TiI3 (which is assumed to be as volatile as TiBr3) in only some functionals (325 to 400 °C in RPBE), so that may be their error.", "rev-vdW-DF2": 0.0, "r²SCAN+rVV10": 0.0, "optB88-vdW": 0.0, "RPBE": 0.0}], "agreement": {"margin": 25.0, "all methods but RPBE": {"on_each_member's_sign": {"agree": 0, "disagree": 0, "too_close_to_tell": 10}, "on_each_pair's_order": {"agree": 0, "disagree": 0, "too_close_to_tell": 45}}, "all methods": {"on_each_member's_sign": {"agree": 0, "disagree": 0, "too_close_to_tell": 10}, "on_each_pair's_order": {"agree": 0, "disagree": 0, "too_close_to_tell": 45}}, "r²SCAN+rVV10 against rev-vdW-DF2": {"on_each_member's_sign": {"agree": 0, "disagree": 0, "too_close_to_tell": 10}, "on_each_pair's_order": {"agree": 0, "disagree": 0, "too_close_to_tell": 45}, "mean_difference": 0.0, "mean_absolute_difference_as_percent_of_the_mean_size": null, "mean_absolute_difference_in_changes_between_members_as_percent_of_their_mean_size": null}, "optB88-vdW against rev-vdW-DF2": {"on_each_member's_sign": {"agree": 0, "disagree": 0, "too_close_to_tell": 10}, "on_each_pair's_order": {"agree": 0, "disagree": 0, "too_close_to_tell": 45}, "mean_difference": 0.0, "mean_absolute_difference_as_percent_of_the_mean_size": null, "mean_absolute_difference_in_changes_between_members_as_percent_of_their_mean_size": null}, "RPBE against rev-vdW-DF2": {"on_each_member's_sign": {"agree": 0, "disagree": 0, "too_close_to_tell": 10}, "on_each_pair's_order": {"agree": 0, "disagree": 0, "too_close_to_tell": 45}, "mean_difference": 0.0, "mean_absolute_difference_as_percent_of_the_mean_size": null, "mean_absolute_difference_in_changes_between_members_as_percent_of_their_mean_size": null}}}]}